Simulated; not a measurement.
{"formula": "Y2MnPt7P3", "space_group": "I-4m2", "property": "orbital make-up of the electronic states", "method": {"name": "r²SCAN, with Löwdin's projections of the states", "program": "our DFT code", "known_error": "In our tests on 61 crystals, our DFT code and VASP agreed within 0.05 eV on a centre and 1 point on a share nine times in ten, but another choice of orbitals often changes a share by 10 to 60% of itself, and typically moves a centre by 0.1 eV, or by 0.3 for an early metal's d and 0.7 for a metal's p."}, "notes": ["Our DFT code projects the states on free atoms' orbitals, made orthogonal by Löwdin's method, and our own script averages over energy, so counts and shares are approximate.", "A shell's centre is the mean energy of the middle 80% of its filled states, over all its element's atoms, and its marks are the means around their 10% and 90% points. Its count includes its share of the bonds, so a formally empty shell has one too.", "Energies are from the Fermi level, and states are counted down to −12 eV, or −17 for Y 4d and P 3p. A shell may have gaps between its marks, so its centre is a mean and needn't be a level. Weight in a distant band can pull a mark far out, and the centre too.", "Densities of states are of both spins, and are converged to about 5%, except beside narrow peaks and in dips. Those at the Fermi level are averaged over about 0.1 eV, so beside a steep edge they take in its tail.", "The rest of the states lies in shells that aren't named, such as most elements' outer s, or in no orbital, as between the atoms. Most metals' empty p shells aren't projected on, so their neighbours' counts and shares take in part of that weight.", "The d shell of Y is wide enough to take in part of the neighbours' states, so its weight in the filled states and at the Fermi level can be too high.", "These states are calculated without spin–orbit coupling, which would split Pt 5d.", "The remaining notes are on the crystal's structure and ground state.", "r²SCAN can give a metal moments that are too large, or that the real one lacks, and can choose the wrong order."], "values": {"filled_shells": {"Y 4d": {"electrons_per_atom": 2.1, "centre_eV": -3.69, "lower_mark_eV": -9.3, "upper_mark_eV": -0.8}, "Mn 3d": {"electrons_per_atom": 5.4, "centre_eV": -3.19, "lower_mark_eV": -5.2, "upper_mark_eV": -1.5}, "Pt 5d": {"electrons_per_atom": 8.9, "centre_eV": -4.05, "lower_mark_eV": -6.5, "upper_mark_eV": -1.7}, "P 3p": {"electrons_per_atom": 3.7, "centre_eV": -5.52, "lower_mark_eV": -7.9, "upper_mark_eV": -1.3}}, "states_at_the_fermi_level_per_eV_per_atom": 0.36, "mean_states_per_eV_per_atom_in_ranges_from_the_fermi_level": {"−1.5 to 0 eV": 0.44, "−0.3 to 0 eV": 0.37, "0 to 0.3 eV": 0.35, "0 to 1.5 eV": 0.38}, "shares_at_the_fermi_level_percent": {"Pt 5d": 52, "P 3p": 16, "Y 4d": 16, "Mn 3d": 2, "the rest": 15}, "states_at_the_fermi_level_per_eV_per_atom_of_its_element": {"Y 4d": 0.37, "Mn 3d": 0.072, "Pt 5d": 0.35, "P 3p": 0.25}}, "structure": {"cell": {"a": 4.05, "c": 26.644}, "sites": [["Y", "4e", 0, 0, 0.1653], ["Mn", "2a", 0, 0, 0], ["Pt", "2b", 0, 0, 0.5], ["Pt", "4e", 0, 0, 0.2919], ["Pt", "4f", 0, 0.5, 0.0739], ["Pt", "4f", 0, 0.5, 0.575], ["P", "2c", 0, 0.5, 0.25], ["P", "4e", 0, 0, 0.3786]], "relaxed_in": "r²SCAN", "starting_structure": "a guess, made by putting other elements into another crystal's structure, and relaxing or resizing it with learned potentials"}, "ground_state": {"method": "r²SCAN", "program": "our DFT code", "energy_above_hull_meV_per_atom": 0, "magnetic_order": "antiferromagnetic"}, "notes_on_the_results": {"notes": ["Within 1.5 eV of the Fermi level the density of states, per eV and atom and averaged over about 0.1 eV, is highest (0.71) at the lower end of that range. Within 1.5 eV of the Fermi level it is lowest (0.27) at −0.40 eV."]}, "run_times": {"this_property": ["Our DFT code, r²SCAN single point with density of states (26 atoms, 405 k-points, 2,048-point k-mesh for the density of states, spin-polarised): 15 min on 16 vCPUs (AMD EPYC)."]}}